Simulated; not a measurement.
{"material": "P6₃/mmc InSe(0001) on Immm Na₂PtO₂(001)", "family": "junctions of semiconductors and insulators", "design": {"substrate": "Na2PtO2", "film": "InSe", "fit": 1}, "method": "One abrupt interface between two stoichiometric slabs in vacuum, at 0 K, with the film strained to the substrate. Indices are on the axes of each space group's standard setting. Each crystal was relaxed beforehand in r²SCAN+rVV10 in VASP. The learned potential PET-MAD ranked its faces and endings, and with D3 chose the arrangement, and but for magnetic metals and some other magnets set the film's thinning and inner displacements and each slab's far face, which DFT holds as they are. r²SCAN+rVV10 in our DFT code (PAW, 480 eV, dipole correction) relaxed up to 6 Å on each side of the interface, and the same atoms of each slab alone, for up to three pairs of endings. The values are those of the pair with the highest work of separation less the cost of its two cuts, which is the potential's less what the bare slabs gain in DFT. Band edges are those of the unstrained bulk crystals in HSE06, plus any spin–orbit shift from r²SCAN in VASP, lined up by the atoms' potentials in each slab's middle, and followed to the interface along any field there.", "check_against_measurements": {"summary": "The valence offsets were compared with published measurements on 103 pairs, whatever face was measured, and the conduction offsets on 40, many of them derived from measured gaps. They were 0.91 and 0.93 eV off (root mean square). Half of the valence offsets were within 0.38 eV, but 19 missed by over 1 eV, and the worst by 3.9 eV. Sorted afterwards, those with a face that is said to be made neutral by a partly filled plane, or with a warning of a field, did no better than predicting no change, and those with a gap of over 6 eV were about 1.2 eV off. The work and the dipole are unchecked. About a fifth of the library was added after this comparison: most of its magnets, ordered alloys and semimetals, every crystal of over 24 atoms, and those with Pr, Nd or a noble gas.", "properties": {"valence offset": {"bar": "missed, with a mean error in a change of 0.92 eV, against a bar of 0.35 and 1.76 for predicting no change", "least_change_taken_as_resolved": "0.95 eV"}, "conduction offset": {"bar": "missed, with a mean error in a change of 0.70 eV, against a bar of 0.35 and 1.42 for predicting no change", "least_change_taken_as_resolved": "0.95 eV"}}}, "known_limit": "Our DFT code often warns that a k-mesh, which is shifted off Γ, lacks the crystal's symmetry. For 107 bulk crystals with that warning, the HSE06 gaps were within 0.1 eV of VASP's. Its effect on the slabs is untested.", "warnings": ["Nothing tests how far the two crystals would react in time, or whether this interface could be grown. Other faces, endings or oxygen contents can give very different values."], "caution": "Some of these results are doubtful; see the notes after them.", "substrate": {"formula": "Na2PtO2", "space_group": "Immm", "lattice_lengths_A": [3.136, 4.539, 9.351], "face": "(001)", "cells_in_the_ending": 1, "outer_planes_before_relaxing": "Na, O at 0.3 Å, Pt at 1.6 Å, O at 3.0 Å", "on_the_relaxed_bare_face": "each element's outermost atom lies at a depth of 0.0 Å for Na, 0.1 Å for O and 1.5 Å for Pt", "hse06_gap_eV": 3.19, "r2scan_rvv10_gap_without_spin_orbit_coupling_eV": 1.97, "spin_orbit_coupling_included": true, "bare_ionisation_energy_eV": 3.63, "bare_electron_affinity_eV": 0.44}, "film": {"formula": "InSe", "space_group": "P6_3/mmc", "lattice_lengths_A": [4.026, 4.026, 16.911], "face": "(0001)", "cells_in_the_ending": 1, "outer_planes_before_relaxing": "Se, In at 1.3 Å", "on_the_relaxed_bare_face": "each element's outermost atom lies at a depth of 0.0 Å for Se and 1.3 Å for In", "note": "The lattice lengths are the unstrained crystal's, and the bare levels the strained film's.", "hse06_gap_eV": 1.12, "r2scan_rvv10_gap_without_spin_orbit_coupling_eV": 0.81, "spin_orbit_coupling_included": true, "bare_ionisation_energy_eV": 5.7, "bare_electron_affinity_eV": 4.57}, "fit": "8 cells of InSe(0001) on 8 of Na₂PtO₂(001), with [1-540] along [310], in 113.9 Å² and 256 atoms; the film is strained by +3.6% and −2.1% in the plane and −0.5% along its normal", "values": {"valence_offset_eV": -0.74, "conduction_offset_eV": -2.81, "work_of_separation_J_per_m2": 0.34, "shortest_distance_across_A": 2.95, "interface_dipole_eV": 1.33, "alignment": "staggered (type II), with the lower conduction edge in InSe and the higher valence edge in Na₂PtO₂"}, "standard_errors": {"valence_offset_eV": 0.2, "conduction_offset_eV": 0.2, "interface_dipole_eV": 0.2}, "definitions": {"valence_offset_eV": "The film's valence edge less the substrate's.", "conduction_offset_eV": "The film's conduction edge less the substrate's.", "work_of_separation_J_per_m2": "The energy to part the interface into two relaxed slabs, with the film still strained.", "shortest_distance_across_A": "The shortest distance between an atom of the substrate and one of the film.", "interface_dipole_eV": "How far joining raises the film's levels against the substrate's, from where a common vacuum level puts them.", "standard_errors": "Rough allowances for tied endings, a field in a slab, charge in r²SCAN's bands or a semimetal's gap on the k-mesh. They aren't statistical, and leave out the method's own error."}, "search": ["the learned potential PET-MAD, with D3's dispersion, relaxed 32 placings, and has a work of separation of 0.58 J/m² for this one", "Na₂PtO₂ ends, before relaxing and in one cell of its face, in Na, O at 0.3 Å, Pt at 1.6 Å, O at 3.0 Å", "InSe ends, before relaxing and in one cell of its face, in Se, In at 1.3 Å"], "other_endings": [], "bonding": "shortest distance across 2.95 Å (Se–Na, the film's atom first); contacts within 1.17 times their covalent radii and 0.7 Å of both atoms' shortest: Se–Na 7.0 per nm² at 2.95–3.34 Å", "structure": {"cell_A": [[-9.408, -4.539, 0.0], [6.272, -9.078, 0.0], [0.0, 0.0, 56.0]], "symbols": "Na O Pt O Na Na O Pt O Na Na O Pt O Na Na O Pt O Na Na O Pt O Na Na O Pt O Na Na O Pt O Na Na O Pt O Na Na O Pt O Na Na O Pt O Na Na O Pt O Na Na O Pt O Na Na O Pt O Na Na O Pt O Na Na O Pt O Na Na O Pt O Na Na O Pt O Na Na O Pt O Na Na O Pt O Na Na O Pt O Na Na O Pt O Na Na O Pt O Na Na O Pt O Na Na O Pt O Na Na O Pt O Na Na O Pt O Na Na O Pt O Na Na O Pt O Na Na O Pt O Na Na O Pt O Na Na O Pt O Na Na O Pt O Na Se In In Se Se In In Se Se In In Se Se In In Se Se In In Se Se In In Se Se In In Se Se In In Se Se In In Se Se In In Se Se In In Se Se In In Se Se In In Se Se In In Se Se In In Se Se In In Se Se In In Se Se In In Se Se In In Se Se In In Se Se In In Se Se In In Se Se In In Se Se In In Se", "substrate_atoms": 160, "positions_from_the_learned_potential_A": [[3.14, -9.07, 6.95], [0.0, -11.34, 7.12], [-4.7, -2.27, 8.42], [0.01, -11.35, 9.75], [-6.27, -4.54, 10.13], [-4.7, -2.27, 11.48], [1.57, -9.08, 11.84], [-0.0, -9.08, 13.16], [1.57, -9.08, 14.48], [1.57, -11.35, 14.81], [3.14, -9.08, 16.19], [-0.0, -11.35, 16.51], [-4.7, -2.27, 17.84], [-3.14, -2.26, 19.15], [-6.27, -4.54, 19.52], [1.57, -11.34, 20.91], [1.58, -9.07, 21.21], [-6.26, -4.54, 22.55], [-4.69, -4.5, 23.82], [1.54, -11.34, 24.39], [-0.0, -4.53, 6.95], [-3.13, -6.8, 7.12], [-1.56, -6.81, 8.42], [-3.13, -6.81, 9.75], [-3.14, -9.08, 10.13], [-1.56, -6.81, 11.48], [-1.57, -4.54, 11.84], [-3.14, -4.54, 13.16], [-1.57, -4.54, 14.48], [-1.57, -6.81, 14.81], [-0.0, -4.54, 16.19], [-3.14, -6.81, 16.51], [-1.57, -6.81, 17.84], [0.0, -6.8, 19.14], [-3.13, -9.08, 19.49], [-1.56, -6.81, 20.86], [-1.57, -4.54, 21.21], [-3.13, -9.07, 22.51], [-1.57, -9.1, 23.78], [-1.55, -6.81, 24.08], [-3.14, -13.61, 6.95], [-3.13, -2.26, 7.12], [-1.56, -2.27, 8.42], [-3.13, -2.27, 9.75], [-3.14, -4.54, 10.13], [-1.56, -2.27, 11.48], [4.7, -9.08, 11.84], [3.14, -9.08, 13.16], [4.7, -9.08, 14.48], [-1.57, -2.27, 14.81], [-0.0, -0.0, 16.19], [-3.14, -2.27, 16.51], [-1.57, -2.27, 17.84], [-0.0, -2.26, 19.15], [-3.13, -4.53, 19.51], [-1.57, -2.26, 20.9], [4.71, -9.06, 21.23], [-3.13, -4.53, 22.54], [-1.54, -4.52, 23.8], [-1.55, -2.26, 24.28], [-6.27, -9.07, 6.95], [0.0, -6.8, 7.12], [1.57, -6.81, 8.42], [0.01, -6.81, 9.75], [-0.0, -9.08, 10.13], [1.57, -6.81, 11.48], [1.57, -4.54, 11.84], [-0.0, -4.54, 13.16], [1.57, -4.54, 14.48], [1.57, -6.81, 14.81], [3.14, -4.54, 16.19], [-0.0, -6.81, 16.51], [1.57, -6.81, 17.84], [3.14, -6.81, 19.14], [0.01, -9.08, 19.5], [1.57, -6.81, 20.89], [1.57, -4.55, 21.19], [-0.0, -9.09, 22.52], [1.55, -9.1, 23.8], [1.55, -6.82, 24.29], [-6.27, -4.53, 6.95], [0.0, -2.26, 7.12], [-7.84, -6.81, 8.42], [0.01, -2.27, 9.75], [-0.0, -4.54, 10.13], [-7.83, -6.81, 11.48], [-7.84, -4.54, 11.84], [0.0, -0.0, 13.16], [-7.84, -4.54, 14.48], [-7.84, -6.81, 14.81], [-6.27, -4.54, 16.19], [-0.0, -2.27, 16.51], [1.57, -2.27, 17.84], [-6.27, -6.8, 19.14], [0.0, -4.53, 19.5], [1.57, -2.27, 20.91], [-7.84, -4.55, 21.24], [0.01, -4.55, 22.52], [1.59, -4.55, 23.78], [-7.77, -6.83, 24.37], [-0.0, -9.07, 6.95], [-3.13, -11.34, 7.12], [-1.56, -11.35, 8.42], [-3.13, -11.35, 9.75], [6.27, -9.08, 10.13], [-1.56, -11.35, 11.48], [-1.57, -9.08, 11.84], [-3.14, -9.08, 13.16], [-1.57, -9.08, 14.48], [-1.57, -11.35, 14.81], [-0.0, -9.08, 16.19], [-3.14, -11.35, 16.51], [-1.57, -11.35, 17.84], [0.0, -11.35, 19.14], [-9.4, -4.54, 19.52], [-1.56, -11.35, 20.88], [-1.56, -9.08, 21.19], [0.0, -0.01, 22.56], [-7.83, -4.57, 23.83], [-1.59, -11.37, 24.18], [-3.14, -9.07, 6.95], [3.14, -6.8, 7.12], [-4.7, -11.35, 8.42], [3.14, -6.81, 9.75], [3.13, -9.08, 10.13], [-4.7, -11.35, 11.48], [-4.7, -9.08, 11.84], [3.14, -4.54, 13.16], [-4.7, -9.08, 14.48], [-4.7, -11.35, 14.81], [-3.14, -9.08, 16.19], [3.14, -6.81, 16.51], [4.7, -6.81, 17.84], [-3.14, -11.35, 19.14], [3.15, -9.07, 19.51], [-4.7, -11.34, 20.88], [-4.69, -9.06, 21.18], [3.13, -9.07, 22.54], [4.69, -9.06, 23.83], [4.67, -6.78, 24.22], [-3.14, -4.53, 6.95], [-6.27, -6.8, 7.12], [-4.7, -6.81, 8.42], [-6.27, -6.81, 9.75], [3.13, -4.54, 10.13], [-4.7, -6.81, 11.48], [-4.7, -4.54, 11.84], [-6.27, -4.54, 13.16], [-4.7, -4.54, 14.48], [-4.7, -6.81, 14.81], [-3.14, -4.54, 16.19], [-6.27, -6.81, 16.51], [-4.7, -6.81, 17.84], [-3.14, -6.8, 19.14], [-6.27, -9.07, 19.49], [-4.7, -6.8, 20.88], [-4.7, -4.53, 21.22], [-6.26, -9.07, 22.5], [-4.7, -9.04, 23.77], [-4.65, -6.77, 24.19], [2.31, -8.34, 49.05], [3.96, -10.02, 47.81], [3.95, -10.02, 45.01], [2.3, -8.34, 43.76], [3.93, -10.02, 40.63], [2.27, -8.34, 39.38], [2.28, -8.33, 36.59], [3.94, -10.01, 35.34], [2.29, -8.35, 32.22], [3.94, -10.02, 30.98], [3.96, -10.0, 28.17], [2.31, -8.3, 26.88], [1.13, -4.37, 49.05], [2.79, -6.05, 47.81], [2.78, -6.05, 45.01], [1.12, -4.37, 43.76], [2.76, -6.05, 40.63], [1.1, -4.36, 39.38], [1.1, -4.36, 36.59], [2.76, -6.04, 35.34], [1.12, -4.38, 32.22], [2.77, -6.05, 31.0], [2.76, -6.03, 28.21], [1.1, -4.37, 26.88], [-0.05, -0.39, 49.05], [-7.8, -6.61, 47.81], [-7.81, -6.62, 45.01], [-0.05, -0.39, 43.76], [-7.83, -6.62, 40.63], [-0.08, -0.39, 39.38], [-0.07, -0.39, 36.59], [-7.82, -6.61, 35.34], [-0.06, -0.4, 32.22], [-7.81, -6.62, 31.0], [-7.86, -6.64, 28.21], [-0.05, -0.44, 26.84], [-4.36, -10.04, 49.05], [-2.7, -11.72, 47.81], [-2.71, -11.72, 45.01], [-4.37, -10.04, 43.76], [-2.73, -11.72, 40.63], [-4.39, -10.04, 39.38], [-4.38, -10.03, 36.59], [-2.73, -11.72, 35.34], [-4.37, -10.05, 32.22], [-2.71, -11.74, 30.99], [-2.71, -11.79, 28.19], [-4.35, -10.1, 26.92], [-5.53, -6.07, 49.05], [-3.88, -7.75, 47.81], [-3.89, -7.75, 45.01], [-5.54, -6.07, 43.76], [-3.91, -7.75, 40.63], [-5.57, -6.07, 39.38], [-5.56, -6.06, 36.59], [-3.9, -7.74, 35.34], [-5.55, -6.08, 32.22], [-3.89, -7.76, 31.0], [-3.92, -7.79, 28.19], [-5.59, -6.12, 26.91], [-0.44, -11.17, 49.05], [-5.05, -3.78, 47.81], [-5.06, -3.78, 45.01], [-0.45, -11.17, 43.76], [-5.08, -3.78, 40.63], [-0.47, -11.17, 39.38], [-0.46, -11.17, 36.59], [-5.08, -3.77, 35.34], [-0.45, -11.18, 32.22], [-5.07, -3.79, 30.98], [-5.07, -3.82, 28.17], [-0.43, -11.18, 26.89], [-1.61, -7.2, 49.05], [0.04, -8.88, 47.81], [0.03, -8.89, 45.01], [-1.62, -7.2, 43.76], [0.01, -8.88, 40.63], [-1.65, -7.2, 39.38], [-1.64, -7.2, 36.59], [0.02, -8.88, 35.34], [-1.63, -7.21, 32.22], [0.03, -8.89, 30.98], [0.05, -8.87, 28.17], [-1.65, -7.19, 26.94], [-2.79, -3.23, 49.05], [-1.13, -4.91, 47.81], [-1.14, -4.91, 45.01], [-2.8, -3.23, 43.76], [-1.16, -4.91, 40.63], [-2.82, -3.23, 39.38], [-2.82, -3.23, 36.59], [-1.16, -4.91, 35.34], [-2.8, -3.24, 32.22], [-1.15, -4.92, 30.98], [-1.16, -4.88, 28.17], [-2.83, -3.2, 26.86]], "relaxed_positions_A": [[3.14, -9.07, 6.95], [0.0, -11.34, 7.12], [-4.7, -2.27, 8.42], [0.01, -11.35, 9.75], [-6.27, -4.54, 10.13], [-4.7, -2.27, 11.48], [1.57, -9.08, 11.84], [0.0, -9.08, 13.16], [1.57, -9.08, 14.48], [1.57, -11.35, 14.81], [3.14, -9.08, 16.19], [0.0, -11.35, 16.51], [-4.7, -2.27, 17.84], [-3.14, -2.27, 19.15], [-6.27, -4.54, 19.51], [1.57, -11.34, 20.89], [1.58, -9.08, 21.21], [-6.27, -4.54, 22.55], [-4.69, -4.5, 23.84], [1.55, -11.34, 24.28], [-0.0, -4.53, 6.95], [-3.13, -6.8, 7.12], [-1.56, -6.81, 8.42], [-3.13, -6.81, 9.75], [-3.14, -9.08, 10.13], [-1.56, -6.81, 11.48], [-1.57, -4.54, 11.84], [-3.14, -4.54, 13.16], [-1.57, -4.54, 14.48], [-1.57, -6.81, 14.81], [0.0, -4.54, 16.19], [-3.14, -6.81, 16.51], [-1.57, -6.81, 17.84], [0.0, -6.81, 19.15], [-3.13, -9.08, 19.47], [-1.57, -6.81, 20.85], [-1.57, -4.54, 21.21], [-3.14, -9.07, 22.51], [-1.57, -9.1, 23.8], [-1.56, -6.81, 24.01], [-3.14, -13.61, 6.95], [-3.13, -2.26, 7.12], [-1.56, -2.27, 8.42], [-3.13, -2.27, 9.75], [-3.14, -4.54, 10.13], [-1.56, -2.27, 11.48], [4.7, -9.08, 11.84], [3.14, -9.08, 13.16], [4.7, -9.08, 14.48], [-1.57, -2.27, 14.81], [0.0, 0.0, 16.19], [-3.14, -2.27, 16.51], [-1.57, -2.27, 17.84], [0.0, -2.27, 19.15], [-3.14, -4.53, 19.5], [-1.57, -2.26, 20.88], [4.71, -9.06, 21.23], [-3.13, -4.53, 22.54], [-1.55, -4.53, 23.83], [-1.55, -2.26, 24.17], [-6.27, -9.07, 6.95], [0.0, -6.8, 7.12], [1.57, -6.81, 8.42], [0.01, -6.81, 9.75], [-0.0, -9.08, 10.13], [1.57, -6.81, 11.48], [1.57, -4.54, 11.84], [0.0, -4.54, 13.16], [1.57, -4.54, 14.48], [1.57, -6.81, 14.81], [3.14, -4.54, 16.19], [0.0, -6.81, 16.51], [1.57, -6.81, 17.84], [3.14, -6.81, 19.15], [0.01, -9.08, 19.49], [1.57, -6.81, 20.87], [1.57, -4.55, 21.19], [-0.0, -9.09, 22.52], [1.55, -9.1, 23.82], [1.54, -6.83, 24.17], [-6.27, -4.53, 6.95], [0.0, -2.26, 7.12], [-7.84, -6.81, 8.42], [0.01, -2.27, 9.75], [-0.0, -4.54, 10.13], [-7.83, -6.81, 11.48], [-7.84, -4.54, 11.84], [0.0, 0.0, 13.16], [-7.84, -4.54, 14.48], [-7.84, -6.81, 14.81], [-6.27, -4.54, 16.19], [0.0, -2.27, 16.51], [1.57, -2.27, 17.84], [-6.27, -6.8, 19.15], [-0.0, -4.54, 19.49], [1.57, -2.28, 20.89], [-7.84, -4.55, 21.24], [0.01, -4.54, 22.52], [1.59, -4.56, 23.8], [-7.77, -6.83, 24.24], [-0.0, -9.07, 6.95], [-3.13, -11.34, 7.12], [-1.56, -11.35, 8.42], [-3.13, -11.35, 9.75], [6.27, -9.08, 10.13], [-1.56, -11.35, 11.48], [-1.57, -9.08, 11.84], [-3.14, -9.08, 13.16], [-1.57, -9.08, 14.48], [-1.57, -11.35, 14.81], [0.0, -9.08, 16.19], [-3.14, -11.35, 16.51], [-1.57, -11.35, 17.84], [0.0, -11.35, 19.15], [-9.4, -4.54, 19.51], [-1.57, -11.35, 20.87], [-1.57, -9.08, 21.19], [0.0, -0.0, 22.57], [-7.83, -4.57, 23.85], [-1.58, -11.36, 24.12], [-3.14, -9.07, 6.95], [3.14, -6.8, 7.12], [-4.7, -11.35, 8.42], [3.14, -6.81, 9.75], [3.13, -9.08, 10.13], [-4.7, -11.35, 11.48], [-4.7, -9.08, 11.84], [3.14, -4.54, 13.16], [-4.7, -9.08, 14.48], [-4.7, -11.35, 14.81], [-3.14, -9.08, 16.19], [3.14, -6.81, 16.51], [4.7, -6.81, 17.84], [-3.14, -11.35, 19.15], [3.14, -9.08, 19.5], [-4.7, -11.34, 20.87], [-4.7, -9.06, 21.18], [3.13, -9.07, 22.55], [4.69, -9.06, 23.85], [4.67, -6.78, 24.13], [-3.14, -4.53, 6.95], [-6.27, -6.8, 7.12], [-4.7, -6.81, 8.42], [-6.27, -6.81, 9.75], [3.13, -4.54, 10.13], [-4.7, -6.81, 11.48], [-4.7, -4.54, 11.84], [-6.27, -4.54, 13.16], [-4.7, -4.54, 14.48], [-4.7, -6.81, 14.81], [-3.14, -4.54, 16.19], [-6.27, -6.81, 16.51], [-4.7, -6.81, 17.84], [-3.14, -6.8, 19.15], [-6.27, -9.08, 19.48], [-4.7, -6.8, 20.86], [-4.7, -4.53, 21.23], [-6.27, -9.07, 22.5], [-4.71, -9.04, 23.79], [-4.65, -6.78, 24.11], [2.31, -8.33, 49.04], [3.96, -10.01, 47.79], [3.96, -10.02, 44.99], [2.3, -8.33, 43.74], [3.93, -10.01, 40.62], [2.28, -8.33, 39.37], [2.28, -8.33, 36.57], [3.94, -10.01, 35.32], [2.29, -8.34, 32.2], [3.95, -10.02, 30.96], [3.96, -9.99, 28.17], [2.3, -8.29, 26.9], [1.13, -4.36, 49.04], [2.79, -6.04, 47.79], [2.78, -6.04, 44.99], [1.12, -4.36, 43.74], [2.76, -6.04, 40.62], [1.1, -4.36, 39.37], [1.11, -4.36, 36.57], [2.76, -6.04, 35.32], [1.12, -4.37, 32.2], [2.77, -6.05, 30.98], [2.77, -6.04, 28.21], [1.11, -4.37, 26.91], [-0.05, -0.39, 49.04], [-7.8, -6.61, 47.79], [-7.8, -6.61, 44.99], [-0.05, -0.39, 43.74], [-7.83, -6.61, 40.62], [-0.08, -0.39, 39.37], [-0.07, -0.38, 36.57], [-7.82, -6.6, 35.32], [-0.06, -0.4, 32.2], [-7.81, -6.62, 30.99], [-7.85, -6.64, 28.22], [-0.05, -0.45, 26.86], [-4.36, -10.03, 49.04], [-2.7, -11.72, 47.79], [-2.71, -11.72, 44.99], [-4.37, -10.03, 43.74], [-2.73, -11.72, 40.62], [-4.39, -10.03, 39.37], [-4.38, -10.03, 36.57], [-2.72, -11.71, 35.32], [-4.37, -10.04, 32.2], [-2.71, -11.73, 30.97], [-2.72, -11.79, 28.18], [-4.35, -10.1, 26.92], [-5.53, -6.06, 49.04], [-3.88, -7.74, 47.79], [-3.88, -7.75, 44.99], [-5.54, -6.06, 43.74], [-3.91, -7.75, 40.62], [-5.56, -6.06, 39.37], [-5.56, -6.06, 36.57], [-3.9, -7.74, 35.32], [-5.55, -6.07, 32.2], [-3.89, -7.76, 30.97], [-3.92, -7.79, 28.18], [-5.59, -6.13, 26.91], [-0.44, -11.17, 49.04], [-5.05, -3.77, 47.79], [-5.06, -3.77, 44.99], [-0.45, -11.17, 43.74], [-5.08, -3.77, 40.62], [-0.47, -11.17, 39.37], [-0.46, -11.16, 36.57], [-5.08, -3.77, 35.32], [-0.45, -11.18, 32.2], [-5.07, -3.78, 30.96], [-5.08, -3.81, 28.15], [-0.45, -11.18, 26.9], [-1.61, -7.2, 49.04], [0.04, -8.88, 47.79], [0.04, -8.88, 44.99], [-1.62, -7.2, 43.74], [0.01, -8.88, 40.62], [-1.64, -7.2, 39.37], [-1.64, -7.19, 36.57], [0.02, -8.87, 35.32], [-1.63, -7.21, 32.2], [0.03, -8.89, 30.95], [0.04, -8.87, 28.14], [-1.65, -7.18, 26.94], [-2.79, -3.23, 49.04], [-1.13, -4.91, 47.79], [-1.14, -4.91, 44.99], [-2.8, -3.23, 43.74], [-1.16, -4.91, 40.62], [-2.82, -3.23, 39.37], [-2.81, -3.22, 36.57], [-1.16, -4.9, 35.32], [-2.8, -3.24, 32.2], [-1.15, -4.91, 30.96], [-1.16, -4.88, 28.16], [-2.83, -3.19, 26.88]], "largest_force_eV_per_A": 0.014}, "notes_on_the_results": {"warnings": ["In r²SCAN's narrower gaps the two crystals' bands overlap, so charge that passes between them may make the offsets too small."]}, "run_times": ["structure search with the learned potential PET-MAD and D3 (256 atoms): 401 s on 16 vCPUs (AMD EPYC).", "r²SCAN+rVV10 potentials and edges of a bulk crystal in our DFT code, 2 runs (5 to 8 atoms): 5 to 8 s each on 16 vCPUs (AMD EPYC, Intel Xeon).", "HSE06 band edges of a bulk crystal in our DFT code, 2 runs (5 to 8 atoms): 7 to 14 s each on 16 vCPUs (AMD EPYC, Intel Xeon).", "r²SCAN+rVV10 relaxation of a slab in our DFT code, 3 runs (96 to 256 atoms): 81 to 1,583 s each on 16 vCPUs (Intel Xeon).", "r²SCAN+rVV10 single point of a slab in our DFT code, 3 runs (96 to 256 atoms): 93 to 548 s each on 16 vCPUs (Intel Xeon)."]}